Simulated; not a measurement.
{"material": "Pnma GeS(100) on Cmcm BaPdS₂(010)", "family": "junctions of semiconductors and insulators", "design": {"substrate": "BaPdS2", "film": "GeS", "fit": 1}, "method": "One abrupt interface between two stoichiometric slabs in vacuum, at 0 K, with the film strained to the substrate. Indices are on the axes of each space group's standard setting. Each crystal was relaxed beforehand in r²SCAN+rVV10 in VASP. The learned potential PET-MAD ranked its faces and endings, and with D3 chose the arrangement, and but for magnetic metals and some other magnets set the film's thinning and inner displacements and each slab's far face, which DFT holds as they are. r²SCAN+rVV10 in our DFT code (PAW, 480 eV, dipole correction) relaxed up to 6 Å on each side of the interface, and the same atoms of each slab alone, for up to three pairs of endings. The values are those of the pair with the highest work of separation less the cost of its two cuts, which is the potential's less what the bare slabs gain in DFT. Band edges are those of the unstrained bulk crystals in HSE06, plus any spin–orbit shift from r²SCAN in VASP, lined up by the atoms' potentials in each slab's middle, and followed to the interface along any field there.", "check_against_measurements": {"summary": "The valence offsets were compared with published measurements on 103 pairs, whatever face was measured, and the conduction offsets on 40, many of them derived from measured gaps. They were 0.91 and 0.93 eV off (root mean square). Half of the valence offsets were within 0.38 eV, but 19 missed by over 1 eV, and the worst by 3.9 eV. Sorted afterwards, those with a face that is said to be made neutral by a partly filled plane, or with a warning of a field, did no better than predicting no change, and those with a gap of over 6 eV were about 1.2 eV off. The work and the dipole are unchecked. About a fifth of the library was added after this comparison: most of its magnets, ordered alloys and semimetals, every crystal of over 24 atoms, and those with Pr, Nd or a noble gas.", "properties": {"valence offset": {"bar": "missed, with a mean error in a change of 0.92 eV, against a bar of 0.35 and 1.76 for predicting no change", "least_change_taken_as_resolved": "0.95 eV"}, "conduction offset": {"bar": "missed, with a mean error in a change of 0.70 eV, against a bar of 0.35 and 1.42 for predicting no change", "least_change_taken_as_resolved": "0.95 eV"}}}, "warnings": ["Nothing tests how far the two crystals would react in time, or whether this interface could be grown. Other faces, endings or oxygen contents can give very different values."], "substrate": {"formula": "BaPdS2", "space_group": "Cmcm", "lattice_lengths_A": [6.777, 10.667, 5.605], "face": "(010)", "cells_in_the_ending": 1, "outer_planes_before_relaxing": "Ba, S₂ at 0.6 Å, Pd₂ at 1.6 Å, S₂ at 2.6 Å", "on_the_relaxed_bare_face": "each element's outermost atom lies at a depth of 0.0 Å for Ba, 0.4 Å for S and 1.4 Å for Pd", "hse06_gap_eV": 1.2, "r2scan_rvv10_gap_without_spin_orbit_coupling_eV": 0.33, "spin_orbit_coupling_included": true, "bare_ionisation_energy_eV": 4.15, "bare_electron_affinity_eV": 2.95}, "film": {"formula": "GeS", "space_group": "Pnma", "lattice_lengths_A": [10.519, 3.602, 4.409], "face": "(100)", "cells_in_the_ending": 1, "outer_planes_before_relaxing": "GeS, GeS at 2.5 Å", "on_the_relaxed_bare_face": "each element's outermost atom lies at a depth of 0.0 Å for Ge and 0.3 Å for S", "note": "The lattice lengths are the unstrained crystal's, and the bare levels the strained film's.", "hse06_gap_eV": 1.69, "r2scan_rvv10_gap_without_spin_orbit_coupling_eV": 1.3, "spin_orbit_coupling_included": true, "bare_ionisation_energy_eV": 5.09, "bare_electron_affinity_eV": 3.41}, "fit": "5 cells of GeS(100) on 2 of BaPdS₂(010), with [011] along [001], in 76.0 Å² and 180 atoms; the film is strained by −1.6% and −2.8% in the plane and +1.0% along its normal", "values": {"valence_offset_eV": -0.17, "conduction_offset_eV": 0.32, "work_of_separation_J_per_m2": 0.53, "shortest_distance_across_A": 3.18, "interface_dipole_eV": 0.78, "alignment": "straddling (type I), with the lower conduction edge in BaPdS₂ and the higher valence edge in BaPdS₂"}, "standard_errors": {}, "definitions": {"valence_offset_eV": "The film's valence edge less the substrate's.", "conduction_offset_eV": "The film's conduction edge less the substrate's.", "work_of_separation_J_per_m2": "The energy to part the interface into two relaxed slabs, with the film still strained.", "shortest_distance_across_A": "The shortest distance between an atom of the substrate and one of the film.", "interface_dipole_eV": "How far joining raises the film's levels against the substrate's, from where a common vacuum level puts them."}, "search": ["the learned potential PET-MAD, with D3's dispersion, relaxed 32 placings, and has a work of separation of 0.50 J/m² for this one", "BaPdS₂ ends, before relaxing and in one cell of its face, in Ba, S₂ at 0.6 Å, Pd₂ at 1.6 Å, S₂ at 2.6 Å", "GeS ends, before relaxing and in one cell of its face, in GeS, GeS at 2.5 Å"], "other_endings": [], "bonding": "shortest distance across 3.18 Å (Ge–S, the film's atom first); contacts within 1.17 times their covalent radii and 0.7 Å of both atoms' shortest: S–Ba 3.9 per nm² at 3.20–3.52 Å, Ge–Ba 5.3 per nm² at 3.33–3.82 Å", "structure": {"cell_A": [[5.605, 0.0, 0.0], [0.0, 13.554, 0.0], [0.0, 0.0, 64.8]], "symbols": "Ba S S Pd Pd S S Ba Ba S S Pd Pd S S Ba Ba S S Pd Pd S S Ba Ba S S Pd Pd S S Ba Ba S S Pd Pd S S Ba Ba S S Pd Pd S S Ba Ba S S Pd Pd S S Ba Ba S S Pd Pd S S Ba Ba S S Pd Pd S S Ba Ba S S Pd Pd S S Ba Ge S S Ge Ge S S Ge Ge S S Ge Ge S S Ge Ge S S Ge Ge S S Ge Ge S S Ge Ge S S Ge Ge S S Ge Ge S S Ge Ge S S Ge Ge S S Ge Ge S S Ge Ge S S Ge Ge S S Ge Ge S S Ge Ge S S Ge Ge S S Ge Ge S S Ge Ge S S Ge Ge S S Ge Ge S S Ge Ge S S Ge Ge S S Ge Ge S S Ge", "substrate_atoms": 80, "positions_from_the_learned_potential_A": [[1.4, 3.39, 6.86], [4.2, 1.62, 7.19], [4.2, 5.17, 7.19], [2.81, 0.01, 8.24], [5.6, 0.01, 8.24], [1.4, 5.17, 9.31], [1.4, 1.62, 9.31], [4.21, 3.39, 9.89], [1.4, 0.0, 12.02], [4.2, 5.0, 12.59], [4.2, 1.78, 12.59], [2.8, 3.39, 13.62], [0.0, 3.39, 13.62], [1.4, 1.78, 14.65], [1.4, 5.0, 14.65], [4.2, 0.0, 15.22], [1.4, 3.39, 17.35], [4.2, 1.61, 17.93], [4.2, 5.17, 17.93], [2.8, 0.0, 18.95], [0.0, 0.0, 18.95], [1.4, 5.17, 19.98], [1.4, 1.61, 19.98], [4.2, 3.39, 20.56], [1.4, 0.0, 22.68], [4.2, 5.0, 23.26], [4.2, 1.78, 23.26], [2.8, 3.39, 24.29], [0.0, 3.39, 24.29], [1.4, 1.78, 25.32], [1.4, 5.0, 25.32], [4.2, 0.0, 25.89], [1.43, 3.39, 28.02], [4.23, 1.61, 28.57], [4.21, 5.16, 28.57], [2.83, 0.0, 29.65], [0.03, 0.0, 29.64], [1.42, 5.18, 30.68], [1.43, 1.6, 30.67], [4.29, 3.38, 31.09], [1.4, 10.17, 6.86], [4.2, 8.39, 7.19], [4.2, 11.95, 7.19], [2.81, 6.78, 8.24], [5.6, 6.78, 8.24], [1.4, 11.95, 9.31], [1.4, 8.4, 9.31], [4.21, 10.17, 9.89], [1.4, 6.78, 12.02], [4.2, 11.77, 12.59], [4.2, 8.56, 12.59], [2.8, 10.17, 13.62], [0.0, 10.17, 13.62], [1.4, 8.56, 14.65], [1.4, 11.77, 14.65], [4.2, 6.78, 15.22], [1.4, 10.17, 17.35], [4.2, 8.39, 17.93], [4.2, 11.95, 17.93], [2.8, 6.78, 18.95], [0.0, 6.78, 18.95], [1.4, 11.95, 19.98], [1.4, 8.39, 19.98], [4.2, 10.17, 20.56], [1.4, 6.78, 22.68], [4.2, 11.77, 23.26], [4.2, 8.56, 23.26], [2.8, 10.17, 24.29], [0.0, 10.17, 24.29], [1.4, 8.56, 25.32], [1.4, 11.77, 25.32], [4.2, 6.78, 25.89], [1.38, 10.15, 28.02], [4.2, 8.41, 28.58], [4.22, 11.94, 28.58], [2.8, 6.78, 29.64], [5.6, 6.78, 29.65], [1.42, 11.95, 30.68], [1.38, 8.36, 30.71], [4.09, 10.18, 31.1], [0.6, 6.47, 57.94], [0.72, 4.1, 57.62], [0.17, 6.8, 55.58], [3.41, 6.47, 55.27], [1.57, 5.69, 52.52], [4.81, 5.36, 52.23], [4.25, 8.07, 50.13], [4.38, 5.7, 49.84], [0.7, 6.45, 47.21], [0.82, 4.07, 46.91], [0.26, 6.78, 44.82], [3.5, 6.45, 44.53], [1.57, 5.69, 41.9], [4.81, 5.36, 41.61], [4.25, 8.07, 39.51], [4.38, 5.7, 39.22], [0.59, 6.48, 36.45], [0.68, 4.08, 36.19], [0.22, 6.7, 34.07], [3.34, 6.55, 33.75], [2.84, 9.18, 57.94], [2.96, 6.81, 57.62], [2.41, 9.52, 55.58], [0.04, 9.18, 55.27], [3.81, 8.4, 52.52], [1.45, 8.07, 52.23], [0.89, 10.79, 50.13], [1.01, 8.41, 49.84], [2.94, 9.16, 47.21], [3.06, 6.78, 46.91], [2.5, 9.5, 44.82], [0.14, 9.16, 44.53], [3.81, 8.4, 41.9], [1.45, 8.07, 41.61], [0.89, 10.79, 39.51], [1.01, 8.41, 39.22], [2.9, 9.19, 36.43], [2.98, 6.81, 36.14], [2.44, 9.59, 34.03], [0.19, 9.02, 33.73], [1.72, 1.05, 57.94], [1.84, 12.23, 57.62], [1.29, 1.38, 55.58], [4.53, 1.05, 55.27], [2.69, 0.27, 52.52], [0.33, 13.49, 52.23], [5.37, 2.65, 50.13], [5.5, 0.27, 49.84], [1.82, 1.03, 47.21], [1.94, 12.2, 46.91], [1.38, 1.36, 44.82], [4.62, 1.03, 44.53], [2.69, 0.27, 41.9], [0.33, 13.49, 41.61], [5.37, 2.65, 39.51], [5.5, 0.27, 39.22], [1.75, 1.02, 36.57], [1.83, 12.21, 36.27], [1.39, 1.3, 34.2], [4.64, 1.03, 33.8], [5.08, 11.89, 57.94], [5.2, 9.52, 57.62], [4.65, 12.23, 55.58], [2.28, 11.89, 55.27], [0.45, 11.11, 52.52], [3.69, 10.78, 52.23], [3.13, 13.5, 50.13], [3.25, 11.12, 49.84], [5.18, 11.87, 47.21], [5.3, 9.49, 46.91], [4.74, 12.21, 44.82], [2.38, 11.87, 44.53], [0.45, 11.11, 41.9], [3.69, 10.78, 41.61], [3.13, 13.5, 39.51], [3.25, 11.12, 39.22], [5.07, 11.85, 36.42], [5.27, 9.49, 36.09], [4.61, 12.25, 33.98], [2.09, 12.08, 33.81], [3.96, 3.76, 57.94], [4.08, 1.39, 57.62], [3.53, 4.09, 55.58], [1.16, 3.76, 55.27], [4.93, 2.98, 52.52], [2.57, 2.65, 52.23], [2.01, 5.36, 50.13], [2.13, 2.98, 49.84], [4.06, 3.74, 47.21], [4.18, 1.36, 46.91], [3.62, 4.07, 44.82], [1.26, 3.74, 44.53], [4.93, 2.98, 41.9], [2.57, 2.65, 41.61], [2.01, 5.36, 39.51], [2.13, 2.98, 39.22], [3.94, 3.71, 36.5], [4.14, 1.35, 36.16], [3.37, 4.15, 34.07], [1.07, 3.68, 33.84]], "relaxed_positions_A": [[1.4, 3.39, 6.86], [4.2, 1.62, 7.19], [4.2, 5.17, 7.19], [2.81, 0.01, 8.24], [5.6, 0.01, 8.24], [1.4, 5.17, 9.31], [1.4, 1.62, 9.31], [4.21, 3.39, 9.89], [1.4, 0.0, 12.02], [4.2, 5.0, 12.59], [4.2, 1.78, 12.59], [2.8, 3.39, 13.62], [0.0, 3.39, 13.62], [1.4, 1.78, 14.65], [1.4, 5.0, 14.65], [4.2, 0.0, 15.22], [1.4, 3.39, 17.35], [4.2, 1.61, 17.93], [4.2, 5.17, 17.93], [2.8, 0.0, 18.95], [0.0, 0.0, 18.95], [1.4, 5.17, 19.98], [1.4, 1.61, 19.98], [4.2, 3.39, 20.56], [1.4, 0.0, 22.68], [4.2, 5.0, 23.26], [4.2, 1.78, 23.26], [2.8, 3.39, 24.29], [0.0, 3.39, 24.29], [1.4, 1.78, 25.32], [1.4, 5.0, 25.32], [4.2, 0.0, 25.89], [1.43, 3.4, 28.03], [4.22, 1.61, 28.57], [4.19, 5.19, 28.6], [2.82, 0.01, 29.64], [0.01, 0.01, 29.65], [1.42, 5.19, 30.7], [1.41, 1.61, 30.66], [4.28, 3.38, 31.08], [1.4, 10.17, 6.86], [4.2, 8.39, 7.19], [4.2, 11.95, 7.19], [2.81, 6.78, 8.24], [5.6, 6.78, 8.24], [1.4, 11.95, 9.31], [1.4, 8.4, 9.31], [4.21, 10.17, 9.89], [1.4, 6.78, 12.02], [4.2, 11.77, 12.59], [4.2, 8.56, 12.59], [2.8, 10.17, 13.62], [0.0, 10.17, 13.62], [1.4, 8.56, 14.65], [1.4, 11.77, 14.65], [4.2, 6.78, 15.22], [1.4, 10.17, 17.35], [4.2, 8.39, 17.93], [4.2, 11.95, 17.93], [2.8, 6.78, 18.95], [0.0, 6.78, 18.95], [1.4, 11.95, 19.98], [1.4, 8.39, 19.98], [4.2, 10.17, 20.56], [1.4, 6.78, 22.68], [4.2, 11.77, 23.26], [4.2, 8.56, 23.26], [2.8, 10.17, 24.29], [0.0, 10.17, 24.29], [1.4, 8.56, 25.32], [1.4, 11.77, 25.32], [4.2, 6.78, 25.89], [1.37, 10.15, 28.04], [4.19, 8.4, 28.61], [4.21, 11.96, 28.59], [2.79, 6.79, 29.68], [5.59, 6.78, 29.68], [1.42, 11.98, 30.69], [1.36, 8.37, 30.74], [4.11, 10.21, 31.1], [0.5, 6.53, 57.83], [0.62, 4.16, 57.5], [0.07, 6.87, 55.46], [3.3, 6.53, 55.15], [1.47, 5.75, 52.4], [4.71, 5.42, 52.11], [4.15, 8.14, 50.01], [4.27, 5.76, 49.72], [0.6, 6.51, 47.09], [0.72, 4.13, 46.8], [0.16, 6.85, 44.71], [3.4, 6.51, 44.41], [1.47, 5.75, 41.78], [4.71, 5.42, 41.49], [4.15, 8.14, 39.39], [4.27, 5.76, 39.1], [0.6, 6.47, 36.41], [0.67, 4.07, 36.15], [0.23, 6.68, 34.02], [3.35, 6.54, 33.71], [2.74, 9.24, 57.83], [2.86, 6.87, 57.5], [2.31, 9.58, 55.46], [-0.06, 9.24, 55.15], [3.71, 8.46, 52.4], [1.35, 8.13, 52.11], [0.79, 10.85, 50.01], [0.91, 8.47, 49.72], [2.84, 9.22, 47.09], [2.96, 6.84, 46.8], [2.4, 9.56, 44.71], [0.04, 9.22, 44.41], [3.71, 8.46, 41.78], [1.35, 8.13, 41.49], [0.79, 10.85, 39.39], [0.91, 8.47, 39.1], [2.94, 9.17, 36.4], [2.99, 6.8, 36.1], [2.49, 9.56, 34.01], [0.25, 9.0, 33.65], [1.62, 1.11, 57.83], [1.74, 12.29, 57.5], [1.19, 1.44, 55.46], [4.43, 1.11, 55.15], [2.59, 0.33, 52.4], [0.23, 13.55, 52.11], [5.27, 2.71, 50.01], [5.4, 0.33, 49.72], [1.72, 1.09, 47.09], [1.84, 12.26, 46.8], [1.28, 1.42, 44.71], [4.52, 1.09, 44.41], [2.59, 0.33, 41.78], [0.23, 13.55, 41.49], [5.27, 2.71, 39.39], [5.4, 0.33, 39.1], [1.76, 1.0, 36.53], [1.82, 12.19, 36.25], [1.38, 1.29, 34.16], [4.65, 1.0, 33.74], [4.98, 11.96, 57.83], [5.1, 9.58, 57.5], [4.55, 12.29, 55.46], [2.18, 11.95, 55.15], [0.35, 11.18, 52.4], [3.59, 10.84, 52.11], [3.03, 13.56, 50.01], [3.15, 11.18, 49.72], [5.08, 11.93, 47.09], [5.2, 9.55, 46.8], [4.64, 12.27, 44.71], [2.28, 11.93, 44.41], [0.35, 11.18, 41.78], [3.59, 10.84, 41.49], [3.03, 13.56, 39.39], [3.15, 11.18, 39.1], [5.08, 11.82, 36.38], [5.29, 9.47, 36.05], [4.59, 12.22, 33.94], [2.11, 12.03, 33.8], [3.86, 3.82, 57.83], [3.98, 1.45, 57.5], [3.43, 4.15, 55.46], [1.06, 3.82, 55.15], [4.83, 3.04, 52.4], [2.47, 2.71, 52.11], [1.91, 5.42, 50.01], [2.03, 3.05, 49.72], [3.96, 3.8, 47.09], [4.08, 1.42, 46.8], [3.52, 4.14, 44.71], [1.16, 3.8, 44.41], [4.83, 3.04, 41.78], [2.47, 2.71, 41.49], [1.91, 5.42, 39.39], [2.03, 3.05, 39.1], [3.94, 3.7, 36.46], [4.13, 1.35, 36.1], [3.37, 4.15, 34.05], [1.07, 3.67, 33.8]], "largest_force_eV_per_A": 0.017}, "run_times": ["structure search with the learned potential PET-MAD and D3 (180 atoms): 292 s on 16 vCPUs (AMD EPYC).", "r²SCAN+rVV10 potentials and edges of a bulk crystal in our DFT code, 2 runs (8 atoms): 6 to 9 s each on 16 vCPUs (Intel Xeon).", "HSE06 band edges of a bulk crystal in our DFT code, 2 runs (8 atoms): 6 to 12 s each on 16 vCPUs (AMD EPYC).", "r²SCAN+rVV10 relaxation of a slab in our DFT code, 3 runs (80 to 180 atoms): 80 to 1,085 s each on 16 vCPUs (AMD EPYC, Intel Xeon).", "r²SCAN+rVV10 single point of a slab in our DFT code, 3 runs (80 to 180 atoms): 50 to 251 s each on 16 vCPUs (AMD EPYC, Intel Xeon)."]}